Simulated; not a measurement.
{"material": "P-4m2 HgCdTe₂(001) [zincblende (100)] on P-3m1 SrMg₂Bi₂(10-11)", "family": "junctions of semiconductors and insulators", "design": {"substrate": "SrMg2Bi2", "film": "HgCdTe2", "fit": 1}, "method": "One abrupt interface between two stoichiometric slabs in vacuum, at 0 K, with the film strained to the substrate. Indices are on the axes of each space group's standard setting. Each crystal was relaxed beforehand in r²SCAN+rVV10 in VASP. The learned potential PET-MAD ranked its faces and endings, and with D3 chose the arrangement, and but for magnetic metals and some other magnets set the film's thinning and inner displacements and each slab's far face, which DFT holds as they are. r²SCAN+rVV10 in our DFT code (PAW, 480 eV, dipole correction) relaxed up to 6 Å on each side of the interface, and the same atoms of each slab alone, for up to three pairs of endings. The values are those of the pair with the highest work of separation less the cost of its two cuts, which is the potential's less what the bare slabs gain in DFT. Band edges are those of the unstrained bulk crystals in HSE06, plus any spin–orbit shift, lined up by the atoms' potentials in each slab's middle, and followed to the interface along any field there. The spin–orbit shifts of SrMg₂Bi₂ and HgCdTe₂ are HSE06's own, on that build. They're how far the whole zone's edges move, against the mean potential, when the coupling is turned on.", "check_against_measurements": {"summary": "The valence offsets were compared with published measurements on 103 pairs, whatever face was measured, and the conduction offsets on 40, many of them derived from measured gaps. They were 0.91 and 0.93 eV off (root mean square). Half of the valence offsets were within 0.38 eV, but 19 missed by over 1 eV, and the worst by 3.9 eV. Sorted afterwards, those with a face that is said to be made neutral by a partly filled plane, or with a warning of a field, did no better than predicting no change, and those with a gap of over 6 eV were about 1.2 eV off. The work and the dipole are unchecked. About a fifth of the library was added after this comparison: most of its magnets, ordered alloys and semimetals, every crystal of over 24 atoms, and those with Pr, Nd or a noble gas.", "properties": {"valence offset": {"bar": "missed, with a mean error in a change of 0.92 eV, against a bar of 0.35 and 1.76 for predicting no change", "least_change_taken_as_resolved": "0.95 eV"}, "conduction offset": {"bar": "missed, with a mean error in a change of 0.70 eV, against a bar of 0.35 and 1.42 for predicting no change", "least_change_taken_as_resolved": "0.95 eV"}}}, "warnings": ["Under this face, HgCdTe₂'s ordered cell has planes with unlike shares of Hg and Cd, where a random alloy's are alike. So its bare levels and the values belong to this ordering and ending, and needn't be the alloy's.", "HgCdTe₂ is a small ordered cell, which stands for a crystal whose mixed atoms are usually disordered. Its gap and band edges may differ from a random one's by a few tenths of an eV.", "Nothing tests how far the two crystals would react in time, or whether this interface could be grown. Other faces, endings or oxygen contents can give very different values."], "caution": "Some of these results are doubtful; see the notes after them.", "substrate": {"formula": "SrMg2Bi2", "space_group": "P-3m1", "lattice_lengths_A": [4.796, 4.796, 7.939], "face": "(10-11)", "cells_in_the_ending": 1, "outer_planes_before_relaxing": "Mg, SrBi at 0.9 Å, Bi at 1.4 Å, Mg at 2.1 Å", "on_the_relaxed_bare_face": "each element's outermost atom lies at a depth of 0.0 Å for Mg, 0.3 Å for Bi and 0.8 Å for Sr", "hse06_gap_eV": 0.48, "r2scan_rvv10_gap_without_spin_orbit_coupling_eV": 1.14, "spin_orbit_coupling_included": true, "bare_ionisation_energy_eV": 3.31, "bare_electron_affinity_eV": 2.83}, "film": {"formula": "HgCdTe2", "space_group": "P-4m2", "lattice_lengths_A": [4.609, 4.609, 6.555], "face": "(001)", "cells_in_the_ending": 2, "outer_planes_before_relaxing": "Hg, Te₂ at 1.6 Å", "on_the_relaxed_bare_face": "each element's outermost atom lies at a depth of 0.0 Å for Hg, 0.1 Å for Te and 1.8 Å for Cd", "note": "The lattice lengths are the unstrained crystal's, and the bare levels the strained film's.", "hse06_gap_eV": 0.38, "r2scan_rvv10_gap_without_spin_orbit_coupling_eV": 0.29, "spin_orbit_coupling_included": true, "bare_ionisation_energy_eV": 4.99, "bare_electron_affinity_eV": 4.61}, "fit": "6 cells of HgCdTe₂(001) on 3 of SrMg₂Bi₂(10-11), with [100] along [2-1-1-3], in 128.9 Å² and 186 atoms; the film is strained by +3.9% and −2.7% in the plane and −0.8% along its normal", "values": {"valence_offset_eV": null, "conduction_offset_eV": null, "work_of_separation_J_per_m2": 0.49, "shortest_distance_across_A": 2.85, "interface_dipole_eV": null, "alignment": null}, "standard_errors": {"valence_offset_eV": null, "conduction_offset_eV": null, "interface_dipole_eV": null}, "definitions": {"valence_offset_eV": "The film's valence edge less the substrate's.", "conduction_offset_eV": "The film's conduction edge less the substrate's.", "work_of_separation_J_per_m2": "The energy to part the interface into two relaxed slabs, with the film still strained.", "shortest_distance_across_A": "The shortest distance between an atom of the substrate and one of the film.", "interface_dipole_eV": "How far joining raises the film's levels against the substrate's, from where a common vacuum level puts them.", "standard_errors": "Rough allowances for tied endings, a field in a slab, charge in r²SCAN's bands or a semimetal's gap on the k-mesh. They aren't statistical, and leave out the method's own error."}, "search": ["the learned potential PET-MAD, with D3's dispersion, relaxed 32 placings, and has a work of separation of 0.50 J/m² for this one", "SrMg₂Bi₂ ends, before relaxing and in one cell of its face, in Mg, SrBi at 0.9 Å, Bi at 1.4 Å, Mg at 2.1 Å", "HgCdTe₂(001) is made neutral by a partly filled outer plane, and ends, before relaxing and in 2 cells of its face, in Hg, Te₂ at 1.6 Å", "HgCdTe₂'s indices are on its ordered cell's axes, and its (001) is the (100) face of its parent zincblende"], "other_endings": [], "bonding": "shortest distance across 2.85 Å (Te–Mg, the film's atom first); contacts within 1.17 times their covalent radii and 0.7 Å of both atoms' shortest: Te–Mg 2.3 per nm² at 2.85–3.05 Å, Hg–Bi 2.3 per nm² at 2.90–3.04 Å, Hg–Mg 0.8 per nm² at 2.91 Å, Te–Sr 2.3 per nm² at 3.42–3.70 Å, Hg–Sr 0.8 per nm² at 3.47 Å", "structure": {"cell_A": [[2.398, 8.96, 0.0], [-14.387, 0.0, 0.0], [0.0, 0.0, 60.48]], "symbols": "Mg Bi Sr Bi Mg Mg Bi Sr Bi Mg Mg Bi Sr Bi Mg Mg Bi Sr Bi Mg Mg Bi Sr Bi Mg Mg Bi Sr Bi Mg Mg Bi Sr Bi Mg Mg Bi Sr Bi Mg Mg Bi Sr Bi Mg Mg Bi Sr Bi Mg Mg Bi Sr Bi Mg Mg Bi Sr Bi Mg Mg Bi Sr Bi Mg Mg Bi Sr Bi Mg Mg Bi Sr Bi Mg Mg Bi Sr Bi Mg Mg Bi Sr Bi Mg Mg Bi Sr Bi Mg Hg Te Te Cd Cd Te Te Hg Hg Te Te Cd Cd Te Te Hg Hg Te Te Cd Cd Te Te Hg Hg Te Te Cd Cd Te Te Hg Hg Te Te Cd Cd Te Te Hg Hg Te Te Cd Cd Te Te Hg Hg Te Te Cd Cd Te Te Hg Hg Te Te Cd Cd Te Te Hg Hg Te Te Cd Cd Te Te Hg Hg Te Te Cd Cd Te Te Hg Hg Te Te Cd Cd Te Te Hg Hg Te Te Cd Cd Te Te Hg", "substrate_atoms": 90, "positions_from_the_learned_potential_A": [[-7.2, 4.41, 7.42], [-9.6, 5.91, 7.71], [-7.2, 8.33, 8.15], [-7.2, 1.74, 8.31], [-9.6, 3.17, 9.19], [-9.59, 6.27, 10.65], [-7.19, 7.78, 11.49], [-7.19, 1.26, 11.79], [-9.59, 3.68, 12.08], [-7.19, 5.18, 12.86], [-7.19, 8.22, 14.39], [-7.19, 0.76, 15.17], [-9.59, 3.18, 15.47], [-7.19, 5.61, 15.76], [-9.59, 7.1, 16.54], [-7.19, 1.19, 18.07], [-9.59, 2.68, 18.85], [-7.19, 5.11, 19.15], [-9.59, 7.54, 19.44], [-9.59, 0.07, 20.22], [-9.59, 3.12, 21.75], [-7.19, 4.61, 22.53], [-9.62, 7.02, 22.83], [-9.62, 0.47, 23.12], [-7.18, 1.93, 23.85], [-7.19, 4.89, 25.47], [-9.61, 6.47, 26.32], [-7.27, 8.95, 26.55], [-7.08, 2.18, 26.7], [-9.36, 3.63, 27.47], [-2.4, 4.41, 7.42], [-4.8, 5.91, 7.71], [-2.4, 8.33, 8.15], [-2.4, 1.74, 8.31], [-4.8, 3.17, 9.19], [-4.79, 6.27, 10.65], [-2.4, 7.78, 11.49], [-2.4, 1.26, 11.79], [-4.8, 3.68, 12.08], [-2.4, 5.18, 12.86], [-2.4, 8.22, 14.39], [-2.4, 0.76, 15.17], [-4.8, 3.18, 15.47], [-2.4, 5.61, 15.76], [-4.8, 7.1, 16.54], [-2.4, 1.19, 18.07], [-4.8, 2.68, 18.85], [-2.4, 5.11, 19.15], [-4.8, 7.54, 19.44], [-4.8, 0.07, 20.22], [-4.8, 3.12, 21.75], [-2.4, 4.61, 22.53], [-4.79, 7.04, 22.86], [-4.76, 0.48, 23.13], [-2.35, 1.98, 23.89], [-2.26, 5.13, 25.44], [-4.85, 6.42, 26.28], [-2.26, 8.85, 26.69], [-2.24, 2.52, 26.76], [-4.78, 3.74, 27.53], [-12.0, 4.41, 7.42], [-0.01, 5.91, 7.71], [-11.99, 8.33, 8.15], [-11.99, 1.74, 8.31], [-0.0, 3.17, 9.19], [0.0, 6.27, 10.65], [-11.99, 7.78, 11.49], [-11.99, 1.26, 11.79], [-0.0, 3.68, 12.08], [-11.99, 5.18, 12.86], [-11.99, 8.22, 14.39], [-11.99, 0.76, 15.17], [0.0, 3.18, 15.47], [-11.99, 5.61, 15.76], [0.0, 7.1, 16.54], [-11.99, 1.19, 18.07], [0.0, 2.68, 18.85], [-11.99, 5.11, 19.15], [-0.0, 7.54, 19.44], [0.0, 0.07, 20.22], [-0.0, 3.12, 21.75], [-11.99, 4.61, 22.53], [0.02, 7.04, 22.82], [0.04, 0.5, 23.15], [-11.98, 2.03, 23.97], [-11.99, 5.04, 25.39], [0.09, 6.64, 26.13], [-14.33, 0.06, 26.74], [-11.94, 2.49, 26.85], [0.17, 4.19, 27.6], [-0.81, 6.49, 53.06], [-1.52, 3.95, 52.95], [-2.5, 0.07, 52.94], [-4.81, 0.51, 51.28], [-3.61, 4.99, 51.24], [-4.23, 2.74, 49.64], [0.2, 1.26, 49.64], [-0.81, 6.48, 48.0], [-2.01, 2.0, 48.0], [-1.41, 4.24, 46.37], [-0.21, 8.72, 46.37], [-4.81, 0.51, 44.75], [-3.61, 4.99, 44.75], [-4.21, 2.75, 43.13], [0.18, 1.26, 43.13], [-0.81, 6.48, 41.5], [-2.01, 2.0, 41.5], [-1.41, 4.24, 39.87], [-0.21, 8.72, 39.87], [-4.81, 0.51, 38.25], [-3.61, 4.99, 38.25], [-4.21, 2.75, 36.63], [0.18, 1.26, 36.63], [-0.81, 6.48, 35.0], [-2.01, 2.0, 35.0], [-1.36, 4.23, 33.31], [-0.28, 8.75, 33.37], [-4.95, 0.5, 31.82], [-3.47, 5.3, 31.77], [-4.57, 3.06, 30.32], [-14.05, 0.98, 30.13], [-2.12, 2.01, 29.88], [-12.0, 0.51, 53.06], [-10.31, 6.94, 52.95], [-11.29, 3.05, 52.94], [0.78, 3.49, 51.28], [1.98, 7.97, 51.24], [1.37, 5.73, 49.64], [-8.6, 4.25, 49.64], [-12.0, 0.51, 48.0], [-10.81, 4.99, 48.0], [-10.21, 7.23, 46.37], [-11.41, 2.75, 46.37], [0.78, 3.5, 44.75], [1.98, 7.98, 44.75], [1.38, 5.74, 43.13], [-8.61, 4.24, 43.13], [-12.0, 0.51, 41.5], [-10.81, 4.99, 41.5], [-10.21, 7.23, 39.87], [-11.41, 2.75, 39.87], [0.78, 3.5, 38.25], [1.98, 7.98, 38.25], [1.38, 5.74, 36.63], [-8.61, 4.24, 36.63], [-12.0, 0.51, 35.0], [-10.81, 4.99, 35.0], [-10.21, 7.21, 33.33], [-11.31, 2.69, 33.36], [-13.48, 3.37, 31.79], [1.87, 7.83, 31.84], [1.1, 5.61, 30.07], [-8.49, 4.27, 30.1], [-10.79, 5.71, 28.89], [-6.4, 3.5, 53.06], [-7.11, 0.96, 52.95], [-5.7, 6.04, 52.94], [-8.01, 6.48, 51.28], [-9.21, 2.0, 51.24], [-7.42, 8.71, 49.64], [-3.0, 7.23, 49.64], [-6.41, 3.5, 48.0], [-5.21, 7.98, 48.0], [-7.01, 1.26, 46.37], [-5.81, 5.74, 46.37], [-8.01, 6.48, 44.75], [-9.21, 2.0, 44.75], [-7.41, 8.72, 43.13], [-3.01, 7.23, 43.13], [-6.41, 3.5, 41.5], [-5.21, 7.98, 41.5], [-7.01, 1.26, 39.87], [-5.81, 5.74, 39.87], [-8.01, 6.48, 38.25], [-9.21, 2.0, 38.25], [-7.41, 8.72, 36.63], [-3.01, 7.23, 36.63], [-6.41, 3.5, 35.0], [-5.21, 7.98, 35.0], [-7.11, 1.29, 33.36], [-5.79, 5.78, 33.33], [-7.98, 6.57, 31.72], [-9.21, 1.99, 31.59], [-7.5, 8.74, 29.92], [-2.56, 7.37, 29.97], [-5.12, 7.7, 28.93]], "relaxed_positions_A": [[-7.2, 4.41, 7.42], [-9.6, 5.91, 7.71], [-7.2, 8.33, 8.15], [-7.2, 1.74, 8.31], [-9.6, 3.17, 9.19], [-9.59, 6.27, 10.65], [-7.19, 7.78, 11.49], [-7.19, 1.26, 11.79], [-9.59, 3.68, 12.08], [-7.19, 5.18, 12.86], [-7.19, 8.22, 14.39], [-7.19, 0.76, 15.17], [-9.59, 3.18, 15.47], [-7.19, 5.61, 15.76], [-9.59, 7.1, 16.54], [-7.19, 1.19, 18.07], [-9.59, 2.68, 18.85], [-7.19, 5.11, 19.15], [-9.59, 7.54, 19.44], [-9.59, 0.07, 20.22], [-9.59, 3.12, 21.75], [-7.19, 4.61, 22.53], [-9.62, 7.03, 22.8], [-9.62, 0.47, 23.12], [-7.17, 1.92, 23.86], [-7.18, 4.89, 25.46], [-9.6, 6.5, 26.33], [-7.27, 8.98, 26.52], [-7.09, 2.21, 26.73], [-9.39, 3.66, 27.46], [-2.4, 4.41, 7.42], [-4.8, 5.91, 7.71], [-2.4, 8.33, 8.15], [-2.4, 1.74, 8.31], [-4.8, 3.17, 9.19], [-4.79, 6.27, 10.65], [-2.4, 7.78, 11.49], [-2.4, 1.26, 11.79], [-4.8, 3.68, 12.08], [-2.4, 5.18, 12.86], [-2.4, 8.22, 14.39], [-2.4, 0.76, 15.17], [-4.8, 3.18, 15.47], [-2.4, 5.61, 15.76], [-4.8, 7.1, 16.54], [-2.4, 1.19, 18.07], [-4.8, 2.68, 18.85], [-2.4, 5.11, 19.15], [-4.8, 7.54, 19.44], [-4.8, 0.07, 20.22], [-4.8, 3.12, 21.75], [-2.4, 4.61, 22.53], [-4.8, 7.04, 22.83], [-4.76, 0.47, 23.13], [-2.35, 1.97, 23.85], [-2.26, 5.15, 25.43], [-4.85, 6.44, 26.27], [-2.29, 8.87, 26.64], [-2.26, 2.52, 26.73], [-4.78, 3.76, 27.54], [-12.0, 4.41, 7.42], [-0.01, 5.91, 7.71], [-11.99, 8.33, 8.15], [-11.99, 1.74, 8.31], [-0.0, 3.17, 9.19], [0.0, 6.27, 10.65], [-11.99, 7.78, 11.49], [-11.99, 1.26, 11.79], [0.0, 3.68, 12.08], [-11.99, 5.18, 12.86], [-11.99, 8.22, 14.39], [-11.99, 0.76, 15.17], [0.0, 3.18, 15.47], [-11.99, 5.61, 15.76], [0.0, 7.1, 16.54], [-11.99, 1.19, 18.07], [0.0, 2.68, 18.85], [-11.99, 5.11, 19.15], [0.0, 7.54, 19.44], [0.0, 0.07, 20.22], [0.0, 3.12, 21.75], [-11.99, 4.61, 22.53], [0.03, 7.04, 22.82], [0.05, 0.5, 23.15], [-11.98, 2.04, 23.97], [-12.0, 5.07, 25.38], [0.09, 6.66, 26.18], [-14.33, 0.07, 26.67], [-11.96, 2.51, 26.89], [0.14, 4.18, 27.59], [-0.8, 6.48, 53.03], [-1.52, 3.95, 52.93], [-2.5, 0.06, 52.92], [-4.81, 0.5, 51.25], [-3.61, 4.98, 51.22], [-4.22, 2.74, 49.61], [0.2, 1.26, 49.61], [-0.81, 6.48, 47.98], [-2.01, 2.0, 47.98], [-1.41, 4.24, 46.35], [-0.21, 8.72, 46.35], [-4.81, 0.51, 44.73], [-3.61, 4.99, 44.73], [-4.21, 2.75, 43.11], [0.19, 1.25, 43.11], [-0.81, 6.48, 41.48], [-2.01, 2.0, 41.48], [-1.41, 4.24, 39.84], [-0.21, 8.72, 39.84], [-4.81, 0.51, 38.23], [-3.61, 4.99, 38.23], [-4.21, 2.75, 36.61], [0.19, 1.25, 36.61], [-0.81, 6.48, 34.97], [-2.01, 2.0, 34.97], [-1.34, 4.22, 33.32], [-0.29, 8.75, 33.37], [-4.95, 0.52, 31.79], [-3.48, 5.28, 31.77], [-4.5, 3.03, 30.32], [-14.0, 0.94, 30.12], [-2.06, 2.02, 29.72], [-11.99, 0.51, 53.03], [-10.31, 6.93, 52.93], [-11.29, 3.05, 52.92], [0.79, 3.49, 51.25], [1.99, 7.97, 51.22], [1.37, 5.72, 49.61], [-8.59, 4.24, 49.61], [-12.0, 0.51, 47.98], [-10.8, 4.99, 47.98], [-10.2, 7.22, 46.35], [-11.4, 2.75, 46.35], [0.79, 3.49, 44.73], [1.99, 7.97, 44.73], [1.39, 5.73, 43.11], [-8.6, 4.24, 43.11], [-12.0, 0.51, 41.48], [-10.8, 4.99, 41.48], [-10.2, 7.22, 39.84], [-11.4, 2.75, 39.84], [0.79, 3.49, 38.23], [1.99, 7.97, 38.23], [1.39, 5.73, 36.61], [-8.6, 4.24, 36.61], [-12.0, 0.51, 34.97], [-10.8, 4.99, 34.97], [-10.22, 7.21, 33.34], [-11.29, 2.69, 33.36], [-13.48, 3.32, 31.76], [1.86, 7.83, 31.82], [1.12, 5.6, 30.11], [-8.49, 4.29, 30.09], [-10.82, 5.78, 28.86], [-6.4, 3.5, 53.03], [-7.11, 0.96, 52.93], [-5.7, 6.04, 52.92], [-8.01, 6.48, 51.25], [-9.2, 2.0, 51.22], [-7.42, 8.71, 49.61], [-3.0, 7.23, 49.61], [-6.41, 3.49, 47.98], [-5.21, 7.97, 47.98], [-7.01, 1.25, 46.35], [-5.81, 5.73, 46.35], [-8.0, 6.48, 44.73], [-9.2, 2.0, 44.73], [-7.4, 8.72, 43.11], [-3.01, 7.22, 43.11], [-6.41, 3.49, 41.48], [-5.21, 7.97, 41.48], [-7.01, 1.25, 39.84], [-5.81, 5.73, 39.84], [-8.0, 6.48, 38.23], [-9.2, 2.0, 38.23], [-7.4, 8.72, 36.61], [-3.01, 7.22, 36.61], [-6.41, 3.49, 34.97], [-5.21, 7.97, 34.97], [-7.11, 1.28, 33.36], [-5.8, 5.78, 33.33], [-8.0, 6.57, 31.7], [-9.19, 2.0, 31.55], [-7.5, 8.73, 29.92], [-2.58, 7.35, 29.99], [-5.13, 7.66, 28.91]], "largest_force_eV_per_A": 0.019}, "notes_on_the_results": {"warnings": ["HgCdTe₂'s bare levels, and so the dipole, are those of its partly filled plane, and may be far from a real surface's. So may the line-up, where the crystals hardly bond.", "The joined cell has rearranged, moving an atom of Hg in HgCdTe₂ by 1.2 Å, and another search could end elsewhere.", "Alone, the slab of HgCdTe₂ has rearranged, moving an atom of Hg by 1.5 Å. Its bare levels are that slab's, and the work is measured against it.", "The comparison with measurements had no search of the whole zone, and took every spin–orbit shift from r²SCAN, so it doesn't test how the edges of SrMg₂Bi₂ and HgCdTe₂ are found here."], "why_null": "Values of valence_offset_eV, conduction_offset_eV, interface_dipole_eV and alignment that aren't known to be sound are left out."}, "run_times": ["structure search with the learned potential PET-MAD and D3 (186 atoms): 758 s on 16 vCPUs (AMD EPYC).", "r²SCAN+rVV10 potentials and edges of a bulk crystal in our DFT code, 2 runs (4 to 5 atoms): 4 to 5 s each on 16 vCPUs (AMD EPYC).", "HSE06 band edges of a bulk crystal in our DFT code, 2 runs (4 to 5 atoms): 8 to 10 s each on 16 vCPUs (AMD EPYC).", "r²SCAN+rVV10 relaxation of a slab in our DFT code, 3 runs (90 to 186 atoms): 264 to 1,082 s each on 16 vCPUs (Intel Xeon).", "r²SCAN+rVV10 single point of a slab in our DFT code (186 atoms): 330 s on 60 vCPUs (Intel Xeon).", "r²SCAN+rVV10 single point of a slab in our DFT code, 2 runs (90 to 96 atoms): 162 to 196 s each on 16 vCPUs (Intel Xeon).", "HSE06 band edges of SrMg₂Bi₂, at listed points and over the zone, in our DFT code (5 atoms): 22 s on 16 vCPUs (Intel Xeon).", "HSE06 band edges of SrMg₂Bi₂ over the zone, without and with spin–orbit coupling, each started from r²SCAN, in our DFT code (5 atoms): 219 s on 16 vCPUs (Intel Xeon).", "HSE06 band edges of HgCdTe₂, at listed points and over the zone, in our DFT code (4 atoms): 13 s on 16 vCPUs (AMD EPYC).", "HSE06 band edges of HgCdTe₂ over the zone, without and with spin–orbit coupling, each started from r²SCAN, in our DFT code (4 atoms): 36 s on 16 vCPUs (Intel Xeon)."]}